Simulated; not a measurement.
{"material": "P6₃/mmc Ti₃Al(10-10) on P4/nmm LaCuOSe(100)", "family": "metals on semiconductors and insulators", "design": {"substrate": "LaCuOSe", "film": "Ti3Al", "fit": 1}, "method": "One abrupt interface between two stoichiometric slabs in vacuum, at 0 K, with the film strained to the substrate. Indices are on the axes of each space group's standard setting. Each crystal was relaxed beforehand in r²SCAN+rVV10 in VASP. The learned potential PET-MAD ranked its faces and endings, and with D3 chose the arrangement, and but for magnetic metals and some other magnets set the film's thinning and inner displacements and each slab's far face, which DFT holds as they are. r²SCAN+rVV10 in our DFT code (PAW, 480 eV, dipole correction) relaxed up to 6 Å on each side of the interface, and the same atoms of each slab alone, for up to three pairs of endings. The values are those of the pair with the highest work of separation less the cost of its two cuts, which is the potential's less what the bare slabs gain in DFT. Band edges are those of the unstrained bulk crystals in HSE06, plus any spin–orbit shift from r²SCAN in VASP, lined up by the atoms' potentials in each slab's middle, and followed to the interface along any field there.", "check_against_measurements": {"summary": "The barriers were compared with published measurements on 249 pairs, whatever face was measured and with a pair's two barriers related by its measured gap, and were 0.45 eV off for electrons and 0.53 for holes (root mean square), with the largest misses on wide gaps. Their differences between two substrates under one metal beat predicting none, though for electrons only narrowly without the gaps of over 5 eV, but those between two metals on one substrate didn't: they were 0.44 eV off against 0.38, though 70% of those measured at 0.2 eV or more had the right sign. The works were compared with those of 62 pairs, mostly from liquid drops on ceramics or glass and then raised by 28% (the median by which the solid metals' calculated surface energies exceed their liquids' measured surface tensions), and were 0.76 J/m² too high on average, most of all on nitrides, SiC and diamond, and their differences were worse than predicting none (1.04 against 0.54 J/m²). The dipole is unchecked. Where two metals' barriers were calculated to differ by 0.65 eV or more, the measured difference was typically a third of that, so a ranking of metals is the calculation's, and may not hold in real contacts. The 25 electron barriers that were calculated at 0.6 eV or less, with 1.5 eV or more for holes, were 0.5 eV too low on average. About a fifth of the library was added after this comparison: most of its magnets, ordered alloys and semimetals, every crystal of over 24 atoms, and those with Pr, Nd or a noble gas. Eleven electron barriers with those metals, seven of them Cr's, were then 0.77 eV off, or 0.43 without Cr on BN, which was 2.2 eV too low. Three more were stopped unfinished.", "properties": {"electron barrier": {"bar": "missed, with an error in a change of substrate of 0.63 eV, against a bar of 0.40 and 1.31 for predicting no change", "least_change_taken_as_resolved": "0.65 eV"}, "hole barrier": {"bar": "missed, with an error in a change of substrate of 0.80 eV, against a bar of 0.40 and 1.71 for predicting no change", "least_change_taken_as_resolved": "0.8 eV"}}, "failed": {"a barrier's change between two metals on one substrate": "an error of 0.44 eV, against a bar of 0.40 and 0.38 for predicting no change", "work of separation": "an error in a change of 1.04 J/m², against a bar of 0.45 and 0.54 for predicting no change"}}, "known_limit": "Against measurements of liquid metals on crystals with a gap, this method's works of separation did worse than predicting no change. They are those of ideal, clean faces, and can be many times the measured ones, above all on diamond, SiC and nitrides.", "warnings": ["Nothing tests how far the two crystals would react in time, or whether this interface could be grown. Other faces, endings or oxygen contents can give very different values."], "caution": "Some of these results are doubtful; see the notes after them.", "substrate": {"formula": "LaCuOSe", "space_group": "P4/nmm", "lattice_lengths_A": [4.043, 4.043, 8.748], "face": "(100)", "cells_in_the_ending": 1, "outer_planes_before_relaxing": "LaCuOSe, LaCuOSe at 2.0 Å", "on_the_relaxed_bare_face": "each element's outermost atom lies at a depth of 0.0 Å for Se, 0.0 Å for O, 0.2 Å for La and 0.7 Å for Cu", "hse06_gap_eV": 2.62, "r2scan_rvv10_gap_without_spin_orbit_coupling_eV": 1.82, "spin_orbit_coupling_included": true, "bare_ionisation_energy_eV": 4.3, "bare_electron_affinity_eV": 1.68}, "film": {"formula": "Ti3Al", "space_group": "P6_3/mmc", "lattice_lengths_A": [5.74, 5.74, 4.624], "face": "(10-10)", "cells_in_the_ending": 1, "outer_planes_before_relaxing": "Ti₂, TiAl at 0.8 Å, TiAl at 2.5 Å", "on_the_relaxed_bare_face": "each element's outermost atom lies at a depth of 0.0 Å for Ti and 0.7 Å for Al", "note": "The lattice lengths are the unstrained crystal's, and the bare levels the strained film's.", "bare_work_function_eV": 3.53}, "fit": "4 cells of Ti₃Al(10-10) on 3 of LaCuOSe(100), with [0001] along [011], in 106.1 Å² and 204 atoms; the film is strained by +4.4% and −4.3% in the plane and +0.5% along its normal", "values": {"electron_barrier_eV": 1.1, "hole_barrier_eV": 1.53, "work_of_separation_J_per_m2": 2.23, "shortest_distance_across_A": 1.94, "interface_dipole_eV": 0.75}, "standard_errors": {}, "definitions": {"electron_barrier_eV": "The substrate's conduction edge less the Fermi level.", "hole_barrier_eV": "The Fermi level less the substrate's valence edge.", "work_of_separation_J_per_m2": "The energy to part the interface into two relaxed slabs, with the film still strained.", "shortest_distance_across_A": "The shortest distance between an atom of the substrate and one of the film.", "interface_dipole_eV": "How far joining raises the film's levels against the substrate's, from where a common vacuum level puts them."}, "search": ["the learned potential PET-MAD, with D3's dispersion, relaxed 32 placings of 2 pairs of endings, and has a work of separation of 2.42 J/m² for this one", "LaCuOSe ends, before relaxing and in one cell of its face, in LaCuOSe, LaCuOSe at 2.0 Å", "Ti₃Al ends, before relaxing and in one cell of its face, in Ti₂, TiAl at 0.8 Å, TiAl at 2.5 Å"], "other_endings": ["in the same DFT with Ti₃Al ending in TiAl, Ti₂ at 0.8 Å, Ti₂ at 2.5 Å, which ranks 0.20 J/m² behind: electron barrier 1.19 eV, hole barrier 1.43 eV, dipole +1.30 eV and work of separation 1.92 J/m², with a bare work function of 4.18 eV for Ti₃Al and Ti–O nearest across (its joined cell's furthest atom, of Cu, moved 2.29 Å; less sure, for a rearranged joined cell and the start of a reaction or of mixing)"], "bonding": "shortest distance across 1.94 Å (Ti–O, the film's atom first); contacts within 1.17 times their covalent radii and 0.7 Å of both atoms' shortest: Ti–O 5.7 per nm² at 1.94–2.20 Å, Al–Cu 1.9 per nm² at 2.43–2.71 Å, Ti–Cu 8.5 per nm² at 2.46–2.79 Å, Ti–Se 5.7 per nm² at 2.51–2.86 Å, Al–La 0.9 per nm² at 3.21 Å, Ti–La 0.9 per nm² at 3.64 Å", "structure": {"cell_A": [[4.043, 8.748, 0.0], [-8.085, 8.748, 0.0], [0.0, 0.0, 44.8]], "symbols": "La Cu O Se La Cu O Se La Cu O Se La Cu O Se La Cu O Se La Cu O Se La Cu O Se La Cu O Se La Cu O Se La Cu O Se La Cu O Se La Cu O Se La Cu O Se La Cu O Se La Cu O Se La Cu O Se La Cu O Se La Cu O Se La Cu O Se La Cu O Se La Cu O Se La Cu O Se La Cu O Se La Cu O Se La Cu O Se La Cu O Se La Cu O Se Ti Ti Al Ti Ti Al Ti Ti Ti Ti Al Ti Ti Al Ti Ti Ti Ti Al Ti Ti Al Ti Ti Ti Ti Al Ti Ti Al Ti Ti Ti Ti Al Ti Ti Al Ti Ti Ti Ti Al Ti Ti Al Ti Ti Ti Ti Al Ti Ti Al Ti Ti Ti Ti Al Ti Ti Al Ti Ti Ti Ti Al Ti Ti Al Ti Ti Ti Ti Al Ti Ti Al Ti Ti Ti Ti Al Ti Ti Al Ti Ti Ti Ti Al Ti Ti Al Ti Ti", "substrate_atoms": 108, "positions_from_the_learned_potential_A": [[-2.02, 11.69, 6.75], [-4.04, 8.45, 7.1], [-4.04, 12.71, 6.57], [-6.06, 7.38, 6.51], [-4.04, 14.26, 8.44], [-2.01, 8.58, 8.7], [-2.02, 13.07, 8.54], [-4.04, 10.2, 8.75], [-2.02, 11.91, 10.67], [-4.04, 8.65, 10.69], [-4.04, 13.14, 10.59], [-6.06, 7.19, 10.67], [-4.04, 14.36, 12.65], [-2.02, 8.75, 12.65], [-2.02, 13.12, 12.65], [-4.04, 10.22, 12.65], [-2.02, 11.89, 14.67], [-4.04, 8.75, 14.67], [-4.04, 13.12, 14.67], [-6.06, 7.28, 14.67], [-4.04, 14.36, 16.69], [-2.02, 8.75, 16.69], [-2.02, 13.12, 16.69], [-4.04, 10.22, 16.69], [-2.04, 11.85, 18.62], [-4.03, 8.65, 18.56], [-4.02, 13.12, 18.74], [-6.1, 7.24, 18.67], [-4.08, 14.45, 20.7], [-1.84, 8.53, 21.14], [-2.03, 13.2, 20.77], [-3.93, 9.96, 20.7], [-1.95, 11.52, 22.3], [-3.15, 9.07, 23.8], [-3.84, 12.05, 23.64], [-6.24, 7.43, 22.66], [-6.06, 11.69, 6.75], [-4.04, 17.2, 7.1], [0.0, 3.96, 6.57], [2.03, 7.38, 6.51], [0.0, 5.52, 8.44], [-6.06, 8.58, 8.7], [-6.06, 13.07, 8.54], [0.01, 1.45, 8.75], [-6.06, 11.91, 10.67], [-4.04, 17.4, 10.69], [0.0, 4.39, 10.59], [2.02, 7.19, 10.67], [0.0, 5.61, 12.65], [-6.06, 8.75, 12.65], [2.02, 4.37, 12.65], [-0.0, 1.47, 12.65], [-6.06, 11.89, 14.67], [0.0, 0.0, 14.67], [0.0, 4.37, 14.67], [2.02, 7.28, 14.67], [0.0, 5.61, 16.69], [-6.06, 8.75, 16.69], [2.02, 4.37, 16.69], [-0.0, 1.47, 16.69], [-6.05, 11.89, 18.69], [3.94, 8.69, 18.64], [0.02, 4.38, 18.81], [2.02, 7.18, 18.8], [0.04, 5.5, 20.85], [-6.06, 8.75, 20.58], [-5.94, 13.03, 20.86], [-0.02, 1.42, 20.6], [-6.05, 11.33, 22.53], [-0.25, 0.45, 22.84], [0.08, 4.11, 22.86], [2.38, 6.23, 23.63], [-2.02, 2.94, 6.75], [0.01, 8.45, 7.1], [0.0, 12.71, 6.57], [-2.02, 7.38, 6.51], [-4.04, 5.52, 8.44], [2.03, 8.58, 8.7], [-2.02, 4.32, 8.54], [0.01, 10.2, 8.75], [-2.02, 3.16, 10.67], [0.0, 8.65, 10.69], [-4.04, 4.39, 10.59], [-2.02, 7.19, 10.67], [-4.04, 5.61, 12.65], [2.02, 8.75, 12.65], [-2.02, 4.37, 12.65], [-0.0, 10.22, 12.65], [-2.02, 3.14, 14.67], [0.0, 8.75, 14.67], [-4.04, 4.37, 14.67], [-2.02, 7.28, 14.67], [-4.04, 5.61, 16.69], [2.02, 8.75, 16.69], [-2.02, 4.37, 16.69], [-0.0, 10.22, 16.69], [-2.02, 3.13, 18.71], [0.11, 8.69, 18.62], [-0.03, 13.09, 18.7], [-1.98, 7.29, 18.81], [-4.11, 5.78, 20.5], [1.19, 9.06, 22.91], [-2.1, 4.37, 20.77], [0.12, 9.98, 20.74], [-2.01, 3.09, 22.75], [-0.89, 8.21, 23.8], [-0.63, 11.84, 24.24], [-2.57, 6.77, 22.8], [1.45, 7.12, 38.29], [-3.89, 14.69, 38.29], [3.83, 8.72, 37.59], [1.3, 9.8, 37.38], [2.82, 6.53, 36.02], [-2.74, 14.18, 35.85], [2.56, 9.26, 35.02], [-7.02, 8.17, 35.02], [-3.99, 14.73, 33.38], [1.54, 7.07, 33.38], [1.31, 9.81, 32.53], [3.83, 8.71, 32.44], [-2.74, 14.18, 30.96], [2.82, 6.52, 30.87], [-7.05, 8.16, 30.02], [2.58, 9.26, 30.02], [1.57, 7.09, 28.44], [-4.0, 14.72, 28.43], [3.86, 8.73, 27.53], [1.3, 9.76, 27.45], [2.88, 6.58, 26.08], [-2.69, 14.22, 25.96], [2.54, 9.17, 25.09], [-7.11, 8.15, 24.99], [-0.57, 2.74, 38.29], [-5.91, 10.31, 38.29], [1.81, 4.34, 37.59], [-0.72, 5.43, 37.38], [0.8, 2.16, 36.02], [-4.76, 9.81, 35.85], [0.54, 4.88, 35.02], [-5.0, 12.54, 35.02], [-6.01, 10.36, 33.38], [-0.48, 2.69, 33.38], [-0.72, 5.43, 32.53], [1.81, 4.34, 32.44], [-4.76, 9.81, 30.96], [0.8, 2.15, 30.87], [-5.03, 12.54, 30.02], [0.56, 4.89, 30.02], [-0.44, 2.69, 28.4], [-6.06, 10.36, 28.37], [1.78, 4.37, 27.49], [-0.71, 5.42, 27.41], [0.81, 2.17, 25.91], [-4.81, 9.76, 25.79], [0.43, 4.76, 24.63], [-4.96, 12.73, 25.08], [-3.61, 9.3, 38.29], [-0.86, 8.13, 38.29], [-1.22, 10.9, 37.59], [-3.75, 11.99, 37.38], [-2.23, 8.72, 36.02], [0.29, 7.62, 35.85], [-2.49, 11.44, 35.02], [0.05, 10.36, 35.02], [-0.96, 8.17, 33.38], [-3.51, 9.25, 33.38], [-3.75, 11.99, 32.53], [-1.22, 10.9, 32.44], [0.29, 7.62, 30.96], [-2.23, 8.71, 30.87], [0.03, 10.35, 30.02], [-2.47, 11.45, 30.02], [-3.52, 9.28, 28.4], [-1.01, 8.15, 28.41], [-1.22, 10.9, 27.56], [-3.79, 12.01, 27.42], [-2.25, 8.73, 26.09], [0.26, 7.53, 25.94], [-2.57, 11.44, 25.18], [-0.02, 10.2, 25.1], [-1.58, 13.68, 38.29], [-2.88, 3.75, 38.29], [-3.24, 6.53, 37.59], [-5.77, 7.62, 37.38], [-0.21, 13.09, 36.02], [-1.73, 3.24, 35.85], [-4.51, 7.07, 35.02], [-1.97, 5.98, 35.02], [-2.98, 3.8, 33.38], [-1.49, 13.63, 33.38], [-5.77, 7.62, 32.53], [-3.24, 6.52, 32.44], [-1.73, 3.24, 30.96], [-0.21, 13.08, 30.87], [-1.99, 5.97, 30.02], [-4.49, 7.07, 30.02], [-1.44, 13.62, 28.39], [-3.01, 3.8, 28.36], [-3.28, 6.51, 27.5], [-5.77, 7.63, 27.35], [-0.2, 13.09, 25.8], [-1.7, 3.25, 25.93], [-4.53, 7.03, 24.85], [-2.01, 6.04, 25.12]], "relaxed_positions_A": [[-2.02, 11.69, 6.75], [-4.04, 8.45, 7.1], [-4.04, 12.71, 6.57], [-6.06, 7.38, 6.51], [-4.04, 14.26, 8.44], [-2.01, 8.58, 8.7], [-2.02, 13.07, 8.54], [-4.04, 10.2, 8.75], [-2.02, 11.91, 10.67], [-4.04, 8.65, 10.69], [-4.04, 13.14, 10.59], [-6.06, 7.19, 10.67], [-4.04, 14.36, 12.65], [-2.02, 8.75, 12.65], [-2.02, 13.12, 12.65], [-4.04, 10.22, 12.65], [-2.02, 11.89, 14.67], [-4.04, 8.75, 14.67], [-4.04, 13.12, 14.67], [-6.06, 7.28, 14.67], [-4.04, 14.36, 16.69], [-2.02, 8.75, 16.69], [-2.02, 13.12, 16.69], [-4.04, 10.22, 16.69], [-2.03, 11.87, 18.68], [-3.99, 8.71, 18.63], [-4.03, 13.16, 18.76], [-6.09, 7.28, 18.65], [-4.09, 14.49, 20.7], [-1.59, 8.77, 21.78], [-2.04, 13.28, 20.75], [-3.9, 10.02, 20.71], [-1.94, 11.7, 22.38], [-3.03, 9.08, 23.89], [-3.85, 12.01, 23.68], [-6.16, 7.38, 22.68], [-6.06, 11.69, 6.75], [-4.04, 17.2, 7.1], [0.0, 3.96, 6.57], [2.03, 7.38, 6.51], [0.0, 5.52, 8.44], [-6.06, 8.58, 8.7], [-6.06, 13.07, 8.54], [0.01, 1.45, 8.75], [-6.06, 11.91, 10.67], [-4.04, 17.4, 10.69], [0.0, 4.39, 10.59], [2.02, 7.19, 10.67], [0.0, 5.61, 12.65], [-6.06, 8.75, 12.65], [2.02, 4.37, 12.65], [0.0, 1.47, 12.65], [-6.06, 11.89, 14.67], [0.0, 0.0, 14.67], [0.0, 4.37, 14.67], [2.02, 7.28, 14.67], [0.0, 5.61, 16.69], [-6.06, 8.75, 16.69], [2.02, 4.37, 16.69], [0.0, 1.47, 16.69], [-6.05, 11.89, 18.74], [3.93, 8.7, 18.64], [0.02, 4.39, 18.83], [2.0, 7.22, 18.76], [0.02, 5.5, 20.89], [-6.04, 8.74, 20.63], [-5.95, 13.06, 20.88], [-0.0, 1.41, 20.61], [-6.05, 11.33, 22.6], [-0.32, 0.42, 22.85], [0.05, 4.1, 22.91], [2.33, 6.15, 23.72], [-2.02, 2.94, 6.75], [0.01, 8.45, 7.1], [0.0, 12.71, 6.57], [-2.02, 7.38, 6.51], [-4.04, 5.52, 8.44], [2.03, 8.58, 8.7], [-2.02, 4.32, 8.54], [0.01, 10.2, 8.75], [-2.02, 3.16, 10.67], [0.0, 8.65, 10.69], [-4.04, 4.39, 10.59], [-2.02, 7.19, 10.67], [-4.04, 5.61, 12.65], [2.02, 8.75, 12.65], [-2.02, 4.37, 12.65], [0.0, 10.22, 12.65], [-2.02, 3.14, 14.67], [0.0, 8.75, 14.67], [-4.04, 4.37, 14.67], [-2.02, 7.28, 14.67], [-4.04, 5.61, 16.69], [2.02, 8.75, 16.69], [-2.02, 4.37, 16.69], [0.0, 10.22, 16.69], [-2.02, 3.14, 18.75], [0.04, 8.7, 18.66], [-0.02, 13.14, 18.71], [-1.99, 7.26, 18.71], [-4.08, 5.83, 20.52], [1.16, 8.98, 22.96], [-2.1, 4.38, 20.8], [0.07, 10.15, 20.66], [-2.02, 3.06, 22.79], [-0.82, 8.08, 23.98], [-0.63, 11.79, 24.35], [-2.51, 6.7, 22.87], [1.45, 7.07, 38.39], [-3.89, 14.64, 38.39], [3.84, 8.67, 37.68], [1.31, 9.75, 37.48], [2.83, 6.48, 36.12], [-2.73, 14.13, 35.94], [2.57, 9.21, 35.11], [-7.02, 8.12, 35.12], [-3.99, 14.68, 33.48], [1.55, 7.02, 33.47], [1.31, 9.76, 32.63], [3.84, 8.66, 32.54], [-2.73, 14.13, 31.06], [2.82, 6.47, 30.97], [-7.04, 8.11, 30.12], [2.59, 9.21, 30.12], [1.58, 7.04, 28.54], [-4.02, 14.65, 28.51], [3.86, 8.69, 27.6], [1.3, 9.71, 27.51], [2.9, 6.53, 26.19], [-2.69, 14.17, 26.01], [2.57, 9.17, 25.13], [-7.15, 8.11, 24.99], [-0.57, 2.69, 38.39], [-5.91, 10.26, 38.39], [1.82, 4.29, 37.68], [-0.71, 5.38, 37.48], [0.81, 2.11, 36.12], [-4.76, 9.76, 35.94], [0.54, 4.83, 35.11], [-5.0, 12.49, 35.12], [-6.01, 10.31, 33.48], [-0.48, 2.64, 33.47], [-0.71, 5.38, 32.63], [1.81, 4.29, 32.54], [-4.75, 9.76, 31.06], [0.8, 2.1, 30.97], [-5.02, 12.49, 30.12], [0.56, 4.84, 30.12], [-0.45, 2.64, 28.47], [-6.07, 10.28, 28.48], [1.78, 4.31, 27.59], [-0.71, 5.35, 27.5], [0.83, 2.1, 26.01], [-4.8, 9.72, 25.82], [0.4, 4.68, 24.73], [-4.95, 12.68, 25.17], [-3.6, 9.25, 38.39], [-0.86, 8.08, 38.39], [-1.22, 10.85, 37.68], [-3.74, 11.94, 37.48], [-2.23, 8.67, 36.12], [0.3, 7.57, 35.94], [-2.49, 11.39, 35.11], [0.06, 10.31, 35.12], [-0.95, 8.12, 33.48], [-3.51, 9.2, 33.47], [-3.74, 11.94, 32.63], [-1.22, 10.85, 32.54], [0.3, 7.57, 31.06], [-2.23, 8.66, 30.97], [0.03, 10.3, 30.12], [-2.47, 11.4, 30.12], [-3.51, 9.22, 28.52], [-1.01, 8.08, 28.51], [-1.23, 10.84, 27.64], [-3.8, 11.93, 27.49], [-2.29, 8.64, 26.19], [0.28, 7.48, 26.06], [-2.58, 11.38, 25.27], [-0.05, 10.12, 25.17], [-1.58, 13.63, 38.39], [-2.88, 3.7, 38.39], [-3.24, 6.48, 37.68], [-5.77, 7.57, 37.48], [-0.2, 13.04, 36.12], [-1.72, 3.19, 35.94], [-4.51, 7.02, 35.11], [-1.97, 5.93, 35.12], [-2.98, 3.75, 33.48], [-1.49, 13.58, 33.47], [-5.76, 7.57, 32.63], [-3.24, 6.47, 32.54], [-1.72, 3.2, 31.06], [-0.21, 13.03, 30.97], [-1.99, 5.92, 30.12], [-4.49, 7.02, 30.12], [-1.45, 13.57, 28.47], [-3.02, 3.73, 28.43], [-3.29, 6.45, 27.6], [-5.77, 7.59, 27.38], [-0.19, 13.02, 25.88], [-1.7, 3.17, 25.98], [-4.51, 6.95, 24.91], [-2.0, 5.96, 25.21]], "largest_force_eV_per_A": 0.073}, "notes_on_the_results": {"warnings": ["The joined cell has rearranged, moving an atom of Cu in LaCuOSe by 2.4 Å, and another search could end elsewhere.", "The crystals have begun to react or mix, and the values include that. These atoms have lost at least half of their shortest bonds to their own crystal, and are bonded to the other: 1 Se of LaCuOSe (from Cu to Ti) and 1 O of LaCuOSe (from La to Ti)."]}, "run_times": ["structure search with the learned potential PET-MAD and D3 (204 atoms): 606 s on 16 vCPUs (AMD EPYC).", "r²SCAN+rVV10 potentials and edges of a bulk crystal in our DFT code (8 atoms): 5 s on 16 vCPUs (AMD EPYC).", "HSE06 band edges of a bulk crystal in our DFT code (8 atoms): 14 s on 16 vCPUs (Intel Xeon).", "r²SCAN+rVV10 relaxation of a slab in our DFT code, 5 runs (96 to 204 atoms): 130 to 3,032 s each on 16 vCPUs (AMD EPYC, Intel Xeon).", "r²SCAN+rVV10 single point of a slab in our DFT code, 2 runs (204 atoms): 587 to 751 s each on 60 vCPUs (Intel Xeon).", "r²SCAN+rVV10 single point of a slab in our DFT code, 3 runs (96 to 108 atoms): 99 to 205 s each on 16 vCPUs (AMD EPYC, Intel Xeon)."]}